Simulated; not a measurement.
{"material": "I-42d CuBS₂(110) on C2/m Al₂O₃(100)", "family": "junctions of semiconductors and insulators", "design": {"substrate": "Al2O3 C2/m", "film": "CuBS2", "fit": 1}, "method": "One abrupt interface between two stoichiometric slabs in vacuum, at 0 K, with the film strained to the substrate. Indices are on the axes of each space group's standard setting. Each crystal was relaxed beforehand in r²SCAN+rVV10 in VASP. The learned potential PET-MAD ranked its faces and endings, and with D3 chose the arrangement, and but for magnetic metals and some other magnets set the film's thinning and inner displacements and each slab's far face, which DFT holds as they are. r²SCAN+rVV10 in our DFT code (PAW, 480 eV, dipole correction) relaxed up to 6 Å on each side of the interface, and the same atoms of each slab alone, for up to three pairs of endings. The values are those of the pair with the highest work of separation less the cost of its two cuts, which is the potential's less what the bare slabs gain in DFT. Band edges are those of the unstrained bulk crystals in HSE06, plus any spin–orbit shift from r²SCAN in VASP, lined up by the atoms' potentials in each slab's middle, and followed to the interface along any field there.", "check_against_measurements": {"summary": "The valence offsets were compared with published measurements on 103 pairs, whatever face was measured, and the conduction offsets on 40, many of them derived from measured gaps. They were 0.91 and 0.93 eV off (root mean square). Half of the valence offsets were within 0.38 eV, but 19 missed by over 1 eV, and the worst by 3.9 eV. Sorted afterwards, those with a face that is said to be made neutral by a partly filled plane, or with a warning of a field, did no better than predicting no change, and those with a gap of over 6 eV were about 1.2 eV off. The work and the dipole are unchecked. About a fifth of the library was added after this comparison: most of its magnets, ordered alloys and semimetals, every crystal of over 24 atoms, and those with Pr, Nd or a noble gas.", "properties": {"valence offset": {"bar": "missed, with a mean error in a change of 0.92 eV, against a bar of 0.35 and 1.76 for predicting no change", "least_change_taken_as_resolved": "0.95 eV"}, "conduction offset": {"bar": "missed, with a mean error in a change of 0.70 eV, against a bar of 0.35 and 1.42 for predicting no change", "least_change_taken_as_resolved": "0.95 eV"}}}, "known_limit": "Our DFT code often warns that a k-mesh, which is shifted off Γ, lacks the crystal's symmetry. For 107 bulk crystals with that warning, the HSE06 gaps were within 0.1 eV of VASP's. Its effect on the slabs is untested.", "warnings": ["Nothing tests how far the two crystals would react in time, or whether this interface could be grown. Other faces, endings or oxygen contents can give very different values."], "substrate": {"formula": "Al2O3", "space_group": "C2/m", "lattice_lengths_A": [11.754, 2.903, 5.61], "face": "(100)", "cells_in_the_ending": 1, "outer_planes_before_relaxing": "AlO₂, Al at 0.9 Å, O₂ at 2.0 Å", "on_the_relaxed_bare_face": "each element's outermost atom lies at a depth of 0.0 Å for O and 0.3 Å for Al", "hse06_gap_eV": 6.64, "r2scan_rvv10_gap_without_spin_orbit_coupling_eV": 5.57, "spin_orbit_coupling_included": false, "bare_ionisation_energy_eV": 7.94, "bare_electron_affinity_eV": 1.3}, "film": {"formula": "CuBS2", "space_group": "I-42d", "lattice_lengths_A": [4.974, 4.974, 9.012], "face": "(110)", "cells_in_the_ending": 1, "outer_planes_before_relaxing": "CuBS, S at 0.4 Å, CuBS at 1.9 Å, S at 2.1 Å", "on_the_relaxed_bare_face": "each element's outermost atom lies at a depth of 0.0 Å for S, 0.8 Å for Cu and 0.9 Å for B", "note": "The lattice lengths are the unstrained crystal's, and the bare levels the strained film's.", "hse06_gap_eV": 2.74, "r2scan_rvv10_gap_without_spin_orbit_coupling_eV": 1.91, "spin_orbit_coupling_included": true, "bare_ionisation_energy_eV": 6.07, "bare_electron_affinity_eV": 3.33}, "fit": "2 cells of CuBS₂(110) on 4 of Al₂O₃(100), with [1-11] along [010], in 65.1 Å² and 248 atoms; the film is strained by +1.8% and +0.9% in the plane and −0.8% along its normal", "values": {"valence_offset_eV": 1.58, "conduction_offset_eV": -2.32, "work_of_separation_J_per_m2": 0.3, "shortest_distance_across_A": 2.85, "interface_dipole_eV": -0.29, "alignment": "straddling (type I), with the lower conduction edge in CuBS₂ and the higher valence edge in CuBS₂"}, "standard_errors": {}, "definitions": {"valence_offset_eV": "The film's valence edge less the substrate's.", "conduction_offset_eV": "The film's conduction edge less the substrate's.", "work_of_separation_J_per_m2": "The energy to part the interface into two relaxed slabs, with the film still strained.", "shortest_distance_across_A": "The shortest distance between an atom of the substrate and one of the film.", "interface_dipole_eV": "How far joining raises the film's levels against the substrate's, from where a common vacuum level puts them."}, "search": ["the learned potential PET-MAD, with D3's dispersion, relaxed 32 placings, and has a work of separation of 0.30 J/m² for this one", "Al₂O₃ ends, before relaxing and in one cell of its face, in AlO₂, Al at 0.9 Å, O₂ at 2.0 Å", "CuBS₂ ends, before relaxing and in one cell of its face, in CuBS, S at 0.4 Å, CuBS at 1.9 Å, S at 2.1 Å"], "other_endings": [], "bonding": "shortest distance across 2.85 Å (S–Al, the film's atom first); contacts within 1.17 times their covalent radii and 0.7 Å of both atoms' shortest: none", "structure": {"cell_A": [[-5.806, 0.0, 0.0], [-2.903, -11.219, 0.0], [0.0, 0.0, 56.0]], "symbols": "O O Al Al O O Al Al O O O O Al Al O O Al Al O O O O Al Al O O Al Al O O O O Al Al O O Al Al O O O O Al Al O O Al Al O O O O Al Al O O Al Al O O O O Al Al O O Al Al O O O O Al Al O O Al Al O O O O Al Al O O Al Al O O O O Al Al O O Al Al O O O O Al Al O O Al Al O O O O Al Al O O Al Al O O O O Al Al O O Al Al O O O O Al Al O O Al Al O O O O Al Al O O Al Al O O O O Al Al O O Al Al O O S Cu B S S Cu B S S Cu B S S Cu B S S Cu B S S Cu B S S Cu B S S Cu B S S Cu B S S Cu B S S Cu B S S Cu B S S Cu B S S Cu B S S Cu B S S Cu B S S Cu B S S Cu B S S Cu B S S Cu B S S Cu B S S Cu B S", "substrate_atoms": 160, "positions_from_the_learned_potential_A": [[-4.35, -4.47, 7.04], [-4.35, -1.3, 7.06], [-5.81, -0.08, 7.3], [-4.35, -2.89, 7.88], [-5.81, -2.91, 8.89], [-5.8, -0.05, 9.11], [-4.35, -0.09, 10.08], [-5.8, -2.81, 10.77], [-4.35, -1.64, 10.86], [-4.35, -4.16, 10.97], [-5.81, -2.97, 12.72], [-2.9, -5.5, 12.85], [-4.35, -4.33, 12.89], [-5.81, -1.45, 13.66], [-4.35, -1.5, 14.64], [-4.35, -4.2, 14.75], [-5.81, -4.25, 15.73], [-4.35, -1.37, 16.5], [-5.81, -0.2, 16.54], [-2.9, -2.73, 16.67], [-4.35, -1.55, 18.42], [-4.35, -4.08, 18.55], [-5.81, -2.9, 18.59], [-4.35, -0.02, 19.36], [-5.81, -0.07, 20.34], [-5.81, -2.78, 20.45], [-4.35, -2.83, 21.43], [-5.81, -5.56, 22.2], [-4.35, -4.38, 22.24], [-4.35, -1.3, 22.37], [-5.81, -0.12, 24.12], [-2.9, -2.64, 24.22], [-4.35, -1.47, 24.31], [-5.81, -4.19, 25.02], [-4.36, -4.23, 25.98], [-4.35, -1.37, 26.19], [-2.9, -1.39, 27.2], [-4.36, -4.2, 27.79], [-2.92, -2.97, 28.02], [-2.92, -5.43, 28.05], [-1.45, -4.47, 7.04], [-1.45, -1.3, 7.06], [-2.9, -0.08, 7.3], [-1.45, -2.89, 7.88], [-2.9, -2.91, 8.89], [-2.9, -0.05, 9.11], [-1.45, -0.09, 10.08], [-2.9, -2.81, 10.77], [-1.45, -1.64, 10.86], [-1.45, -4.16, 10.97], [-2.9, -2.97, 12.72], [-5.81, -5.5, 12.85], [-1.45, -4.33, 12.89], [-2.9, -1.45, 13.66], [-1.45, -1.5, 14.64], [-1.45, -4.2, 14.75], [-2.9, -4.25, 15.73], [-1.45, -1.37, 16.5], [-2.9, -0.2, 16.54], [-5.81, -2.73, 16.67], [-1.45, -1.55, 18.42], [-1.45, -4.08, 18.55], [-2.9, -2.9, 18.59], [-1.45, -0.02, 19.36], [-2.9, -0.07, 20.34], [-2.9, -2.78, 20.45], [-1.45, -2.83, 21.43], [-2.9, -5.56, 22.2], [-1.45, -4.38, 22.24], [-1.45, -1.3, 22.37], [-2.9, -0.12, 24.11], [-5.81, -2.64, 24.23], [-1.45, -1.47, 24.31], [-2.9, -4.19, 25.02], [-1.45, -4.23, 26.0], [-1.46, -1.37, 26.19], [-5.8, -1.39, 27.19], [-1.46, -4.2, 27.85], [-5.8, -2.97, 28.02], [-5.8, -5.43, 28.07], [-4.35, -10.08, 7.04], [-4.35, -6.91, 7.06], [-5.81, -5.69, 7.3], [-4.35, -8.5, 7.88], [-5.81, -8.52, 8.89], [-5.8, -5.66, 9.11], [-4.35, -5.7, 10.08], [-5.8, -8.42, 10.77], [-4.35, -7.25, 10.86], [-4.35, -9.77, 10.97], [-5.81, -8.58, 12.72], [-2.9, -11.11, 12.85], [-4.35, -9.94, 12.89], [-5.81, -7.06, 13.66], [-4.35, -7.11, 14.64], [-4.35, -9.81, 14.75], [-5.81, -9.86, 15.73], [-4.35, -6.98, 16.5], [-5.81, -5.81, 16.54], [-2.9, -8.34, 16.67], [-4.35, -7.16, 18.42], [-4.35, -9.69, 18.55], [-5.81, -8.51, 18.59], [-4.35, -5.63, 19.36], [-5.81, -5.68, 20.34], [-5.81, -8.39, 20.45], [-4.35, -8.44, 21.43], [-5.81, -11.17, 22.2], [-4.35, -9.99, 22.24], [-4.35, -6.91, 22.37], [-5.81, -5.73, 24.12], [-2.9, -8.24, 24.23], [-4.36, -7.07, 24.31], [-5.8, -9.8, 25.0], [-4.35, -9.84, 25.98], [-4.36, -6.98, 26.19], [-2.9, -6.99, 27.19], [-4.34, -9.81, 27.8], [-2.89, -8.58, 27.98], [-2.89, -11.04, 28.02], [-7.26, -10.08, 7.04], [-7.26, -6.91, 7.06], [-2.9, -5.69, 7.3], [-7.26, -8.5, 7.88], [-2.9, -8.52, 8.89], [-2.9, -5.66, 9.11], [-7.26, -5.7, 10.08], [-2.9, -8.42, 10.77], [-7.26, -7.25, 10.86], [-7.26, -9.77, 10.97], [-2.9, -8.58, 12.72], [-5.81, -11.11, 12.85], [-7.26, -9.94, 12.89], [-2.9, -7.06, 13.66], [-7.26, -7.11, 14.64], [-7.26, -9.81, 14.75], [-2.9, -9.86, 15.73], [-7.26, -6.98, 16.5], [-2.9, -5.81, 16.54], [-5.81, -8.34, 16.67], [-7.26, -7.16, 18.42], [-7.26, -9.69, 18.55], [-2.9, -8.51, 18.59], [-7.26, -5.63, 19.36], [-2.9, -5.68, 20.34], [-2.9, -8.39, 20.45], [-7.26, -8.44, 21.43], [-2.9, -11.17, 22.2], [-7.26, -9.99, 22.24], [-7.26, -6.91, 22.37], [-2.9, -5.73, 24.12], [-5.8, -8.24, 24.22], [-7.25, -7.07, 24.31], [-2.9, -9.8, 25.01], [-7.25, -9.84, 25.97], [-7.25, -6.98, 26.19], [-5.8, -7.0, 27.21], [-7.25, -9.81, 27.78], [-5.8, -8.59, 28.02], [-5.8, -11.04, 28.07], [-2.62, -10.05, 48.96], [-3.27, -8.07, 48.2], [-7.05, -10.74, 48.06], [-5.28, -7.01, 48.37], [-5.79, -9.85, 46.99], [-3.54, -10.63, 46.96], [-5.94, -7.89, 46.79], [-1.98, -7.29, 46.58], [-4.89, -7.31, 45.23], [-6.65, -10.68, 45.04], [-3.02, -7.85, 45.04], [-2.94, -9.8, 44.88], [-2.22, -7.0, 43.48], [-5.93, -7.85, 43.31], [-3.74, -10.66, 43.3], [-5.61, -10.1, 43.12], [-2.71, -10.1, 41.74], [-3.02, -7.85, 41.55], [-6.64, -10.66, 41.56], [-5.12, -7.0, 41.38], [-5.85, -9.8, 39.99], [-3.75, -10.66, 39.82], [-5.91, -7.85, 39.81], [-1.98, -7.3, 39.63], [-4.88, -7.29, 38.25], [-6.65, -10.66, 38.06], [-3.01, -7.85, 38.07], [-2.95, -9.8, 37.89], [-2.22, -7.0, 36.5], [-5.93, -7.85, 36.33], [-3.74, -10.66, 36.32], [-5.61, -10.1, 36.14], [-2.7, -10.1, 34.77], [-3.04, -7.85, 34.57], [-6.64, -10.66, 34.59], [-5.14, -7.0, 34.4], [-5.86, -9.81, 33.04], [-2.23, -4.87, 32.68], [-5.95, -7.86, 32.83], [-2.0, -7.22, 32.63], [-4.93, -7.45, 31.25], [-6.91, -10.88, 31.38], [-3.2, -8.2, 31.59], [-2.92, -9.76, 30.77], [-1.17, -4.44, 48.96], [-1.82, -2.46, 48.2], [-5.6, -5.13, 48.06], [-3.83, -1.4, 48.37], [-4.34, -4.24, 46.99], [-2.08, -5.02, 46.96], [-4.49, -2.28, 46.79], [-0.53, -1.68, 46.58], [-3.44, -1.7, 45.23], [-5.2, -5.07, 45.04], [-1.57, -2.24, 45.04], [-1.49, -4.19, 44.88], [-0.77, -1.39, 43.48], [-4.47, -2.24, 43.31], [-2.28, -5.05, 43.3], [-4.16, -4.49, 43.12], [-1.25, -4.49, 41.74], [-1.57, -2.24, 41.55], [-5.19, -5.05, 41.56], [-3.67, -1.39, 41.38], [-4.4, -4.19, 39.99], [-2.3, -5.05, 39.82], [-4.46, -2.24, 39.81], [-0.53, -1.69, 39.63], [-3.43, -1.68, 38.25], [-5.2, -5.05, 38.06], [-1.56, -2.24, 38.07], [-1.49, -4.19, 37.89], [-0.77, -1.39, 36.5], [-4.47, -2.24, 36.33], [-2.28, -5.05, 36.32], [-4.16, -4.49, 36.14], [-1.25, -4.49, 34.75], [-1.59, -2.25, 34.58], [-5.18, -5.05, 34.59], [-3.69, -1.39, 34.4], [-4.39, -4.19, 33.04], [-3.69, -10.49, 32.75], [-4.5, -2.25, 32.83], [-0.56, -1.62, 32.63], [-3.48, -1.85, 31.24], [-5.42, -5.26, 31.39], [-1.73, -2.59, 31.56], [-1.38, -4.12, 30.71]], "relaxed_positions_A": [[-4.35, -4.47, 7.04], [-4.35, -1.3, 7.06], [-5.81, -0.08, 7.3], [-4.35, -2.89, 7.88], [-5.81, -2.91, 8.89], [-5.8, -0.05, 9.11], [-4.35, -0.09, 10.08], [-5.8, -2.81, 10.77], [-4.35, -1.64, 10.86], [-4.35, -4.16, 10.97], [-5.81, -2.97, 12.72], [-2.9, -5.5, 12.85], [-4.35, -4.33, 12.89], [-5.81, -1.45, 13.66], [-4.35, -1.5, 14.64], [-4.35, -4.2, 14.75], [-5.81, -4.25, 15.73], [-4.35, -1.37, 16.5], [-5.81, -0.2, 16.54], [-2.9, -2.73, 16.67], [-4.35, -1.55, 18.42], [-4.35, -4.08, 18.55], [-5.81, -2.9, 18.59], [-4.35, -0.02, 19.36], [-5.81, -0.07, 20.34], [-5.81, -2.78, 20.45], [-4.35, -2.83, 21.43], [-5.81, -5.56, 22.2], [-4.35, -4.38, 22.24], [-4.35, -1.3, 22.37], [-5.81, -0.12, 24.12], [-2.9, -2.64, 24.24], [-4.35, -1.47, 24.31], [-5.81, -4.19, 25.03], [-4.36, -4.23, 25.98], [-4.35, -1.37, 26.19], [-2.9, -1.38, 27.21], [-4.36, -4.2, 27.8], [-2.92, -2.97, 28.02], [-2.92, -5.43, 28.05], [-1.45, -4.47, 7.04], [-1.45, -1.3, 7.06], [-2.9, -0.08, 7.3], [-1.45, -2.89, 7.88], [-2.9, -2.91, 8.89], [-2.9, -0.05, 9.11], [-1.45, -0.09, 10.08], [-2.9, -2.81, 10.77], [-1.45, -1.64, 10.86], [-1.45, -4.16, 10.97], [-2.9, -2.97, 12.72], [-5.81, -5.5, 12.85], [-1.45, -4.33, 12.89], [-2.9, -1.45, 13.66], [-1.45, -1.5, 14.64], [-1.45, -4.2, 14.75], [-2.9, -4.25, 15.73], [-1.45, -1.37, 16.5], [-2.9, -0.2, 16.54], [-5.81, -2.73, 16.67], [-1.45, -1.55, 18.42], [-1.45, -4.08, 18.55], [-2.9, -2.9, 18.59], [-1.45, -0.02, 19.36], [-2.9, -0.07, 20.34], [-2.9, -2.78, 20.45], [-1.45, -2.83, 21.43], [-2.9, -5.56, 22.2], [-1.45, -4.38, 22.24], [-1.45, -1.3, 22.37], [-2.9, -0.13, 24.12], [-5.81, -2.64, 24.24], [-1.45, -1.47, 24.31], [-2.9, -4.19, 25.03], [-1.45, -4.23, 26.01], [-1.46, -1.37, 26.19], [-5.8, -1.39, 27.19], [-1.46, -4.2, 27.85], [-5.8, -2.97, 28.02], [-5.8, -5.43, 28.07], [-4.35, -10.08, 7.04], [-4.35, -6.91, 7.06], [-5.81, -5.69, 7.3], [-4.35, -8.5, 7.88], [-5.81, -8.52, 8.89], [-5.8, -5.66, 9.11], [-4.35, -5.7, 10.08], [-5.8, -8.42, 10.77], [-4.35, -7.25, 10.86], [-4.35, -9.77, 10.97], [-5.81, -8.58, 12.72], [-2.9, -11.11, 12.85], [-4.35, -9.94, 12.89], [-5.81, -7.06, 13.66], [-4.35, -7.11, 14.64], [-4.35, -9.81, 14.75], [-5.81, -9.86, 15.73], [-4.35, -6.98, 16.5], [-5.81, -5.81, 16.54], [-2.9, -8.34, 16.67], [-4.35, -7.16, 18.42], [-4.35, -9.69, 18.55], [-5.81, -8.51, 18.59], [-4.35, -5.63, 19.36], [-5.81, -5.68, 20.34], [-5.81, -8.39, 20.45], [-4.35, -8.44, 21.43], [-5.81, -11.17, 22.2], [-4.35, -9.99, 22.24], [-4.35, -6.91, 22.37], [-5.81, -5.73, 24.12], [-2.9, -8.24, 24.24], [-4.36, -7.07, 24.31], [-5.8, -9.8, 25.01], [-4.36, -9.84, 25.99], [-4.36, -6.98, 26.19], [-2.9, -6.99, 27.19], [-4.35, -9.81, 27.81], [-2.9, -8.58, 27.99], [-2.89, -11.04, 28.02], [-7.26, -10.08, 7.04], [-7.26, -6.91, 7.06], [-2.9, -5.69, 7.3], [-7.26, -8.5, 7.88], [-2.9, -8.52, 8.89], [-2.9, -5.66, 9.11], [-7.26, -5.7, 10.08], [-2.9, -8.42, 10.77], [-7.26, -7.25, 10.86], [-7.26, -9.77, 10.97], [-2.9, -8.58, 12.72], [-5.81, -11.11, 12.85], [-7.26, -9.94, 12.89], [-2.9, -7.06, 13.66], [-7.26, -7.11, 14.64], [-7.26, -9.81, 14.75], [-2.9, -9.86, 15.73], [-7.26, -6.98, 16.5], [-2.9, -5.81, 16.54], [-5.81, -8.34, 16.67], [-7.26, -7.16, 18.42], [-7.26, -9.69, 18.55], [-2.9, -8.51, 18.59], [-7.26, -5.63, 19.36], [-2.9, -5.68, 20.34], [-2.9, -8.39, 20.45], [-7.26, -8.44, 21.43], [-2.9, -11.17, 22.2], [-7.26, -9.99, 22.24], [-7.26, -6.91, 22.37], [-2.9, -5.73, 24.13], [-5.8, -8.24, 24.23], [-7.26, -7.08, 24.31], [-2.9, -9.8, 25.02], [-7.25, -9.84, 25.98], [-7.25, -6.97, 26.19], [-5.8, -7.0, 27.21], [-7.25, -9.81, 27.79], [-5.8, -8.59, 28.02], [-5.8, -11.04, 28.08], [-2.62, -10.05, 48.98], [-3.27, -8.07, 48.21], [-7.05, -10.73, 48.08], [-5.28, -7.0, 48.39], [-5.79, -9.84, 47.01], [-3.54, -10.62, 46.97], [-5.94, -7.89, 46.81], [-1.98, -7.28, 46.59], [-4.9, -7.31, 45.24], [-6.65, -10.67, 45.05], [-3.02, -7.84, 45.05], [-2.94, -9.79, 44.89], [-2.22, -6.99, 43.5], [-5.93, -7.85, 43.32], [-3.74, -10.65, 43.32], [-5.61, -10.1, 43.13], [-2.71, -10.09, 41.75], [-3.02, -7.85, 41.57], [-6.64, -10.65, 41.57], [-5.12, -6.99, 41.39], [-5.85, -9.8, 40.01], [-3.75, -10.65, 39.83], [-5.91, -7.85, 39.83], [-1.98, -7.29, 39.64], [-4.88, -7.29, 38.26], [-6.65, -10.65, 38.08], [-3.01, -7.85, 38.08], [-2.95, -9.8, 37.9], [-2.22, -6.99, 36.52], [-5.93, -7.85, 36.34], [-3.74, -10.65, 36.34], [-5.61, -10.1, 36.15], [-2.7, -10.1, 34.77], [-3.04, -7.84, 34.58], [-6.63, -10.67, 34.6], [-5.14, -7.01, 34.42], [-5.86, -9.81, 33.04], [-2.22, -4.89, 32.65], [-5.96, -7.86, 32.85], [-2.0, -7.22, 32.65], [-4.93, -7.46, 31.27], [-6.89, -10.86, 31.35], [-3.2, -8.23, 31.62], [-2.92, -9.76, 30.75], [-1.17, -4.44, 48.98], [-1.82, -2.46, 48.21], [-5.6, -5.12, 48.08], [-3.83, -1.39, 48.39], [-4.34, -4.23, 47.01], [-2.09, -5.01, 46.97], [-4.49, -2.28, 46.81], [-0.53, -1.67, 46.59], [-3.44, -1.7, 45.24], [-5.2, -5.06, 45.05], [-1.57, -2.23, 45.05], [-1.49, -4.18, 44.89], [-0.77, -1.38, 43.5], [-4.48, -2.24, 43.32], [-2.29, -5.04, 43.32], [-4.16, -4.49, 43.13], [-1.25, -4.48, 41.75], [-1.57, -2.24, 41.57], [-5.19, -5.04, 41.57], [-3.67, -1.38, 41.39], [-4.4, -4.19, 40.01], [-2.3, -5.04, 39.83], [-4.46, -2.24, 39.83], [-0.53, -1.68, 39.64], [-3.43, -1.68, 38.26], [-5.2, -5.04, 38.08], [-1.56, -2.24, 38.08], [-1.5, -4.19, 37.9], [-0.77, -1.38, 36.52], [-4.48, -2.24, 36.34], [-2.29, -5.04, 36.34], [-4.16, -4.49, 36.15], [-1.25, -4.49, 34.75], [-1.59, -2.24, 34.59], [-5.18, -5.06, 34.6], [-3.69, -1.39, 34.42], [-4.38, -4.2, 33.05], [-3.69, -10.51, 32.73], [-4.5, -2.25, 32.84], [-0.56, -1.63, 32.65], [-3.48, -1.86, 31.25], [-5.4, -5.25, 31.37], [-1.74, -2.61, 31.59], [-1.37, -4.12, 30.7]], "largest_force_eV_per_A": 0.025}, "run_times": ["structure search with the learned potential PET-MAD and D3 (248 atoms): 708 s on 16 vCPUs (AMD EPYC).", "r²SCAN+rVV10 potentials and edges of a bulk crystal in our DFT code, 2 runs (8 to 10 atoms): 5 s each on 16 vCPUs (AMD EPYC, Intel Xeon).", "HSE06 band edges of a bulk crystal in our DFT code, 2 runs (8 to 10 atoms): 9 to 27 s each on 16 vCPUs (AMD EPYC, Intel Xeon).", "r²SCAN+rVV10 relaxation of a slab in our DFT code, 3 runs (88 to 248 atoms): 123 to 1,300 s each on 16 vCPUs (Intel Xeon).", "r²SCAN+rVV10 single point of a slab in our DFT code, 3 runs (88 to 248 atoms): 61 to 312 s each on 16 vCPUs (Intel Xeon)."]}